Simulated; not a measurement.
{"material": "F-43m ZnSe(100) on Fm-3m LaN(100)", "family": "junctions of semiconductors and insulators", "design": {"substrate": "LaN", "film": "ZnSe", "fit": 1}, "method": "One abrupt interface between two stoichiometric slabs in vacuum, at 0 K, with the film strained to the substrate. Indices are on the axes of each space group's standard setting. Each crystal was relaxed beforehand in r²SCAN+rVV10 in VASP. The learned potential PET-MAD ranked its faces and endings, and with D3 chose the arrangement, and but for magnetic metals and some other magnets set the film's thinning and inner displacements and each slab's far face, which DFT holds as they are. r²SCAN+rVV10 in our DFT code (PAW, 480 eV, dipole correction) relaxed up to 6 Å on each side of the interface, and the same atoms of each slab alone, for up to three pairs of endings. The values are those of the pair with the highest work of separation less the cost of its two cuts, which is the potential's less what the bare slabs gain in DFT. Band edges are those of the unstrained bulk crystals in HSE06, plus any spin–orbit shift from r²SCAN in VASP, lined up by the atoms' potentials in each slab's middle, and followed to the interface along any field there.", "check_against_measurements": {"summary": "The valence offsets were compared with published measurements on 103 pairs, whatever face was measured, and the conduction offsets on 40, many of them derived from measured gaps. They were 0.91 and 0.93 eV off (root mean square). Half of the valence offsets were within 0.38 eV, but 19 missed by over 1 eV, and the worst by 3.9 eV. Sorted afterwards, those with a face that is said to be made neutral by a partly filled plane, or with a warning of a field, did no better than predicting no change, and those with a gap of over 6 eV were about 1.2 eV off. The work and the dipole are unchecked. About a fifth of the library was added after this comparison: most of its magnets, ordered alloys and semimetals, every crystal of over 24 atoms, and those with Pr, Nd or a noble gas.", "properties": {"valence offset": {"bar": "missed, with a mean error in a change of 0.92 eV, against a bar of 0.35 and 1.76 for predicting no change", "least_change_taken_as_resolved": "0.95 eV"}, "conduction offset": {"bar": "missed, with a mean error in a change of 0.70 eV, against a bar of 0.35 and 1.42 for predicting no change", "least_change_taken_as_resolved": "0.95 eV"}}}, "known_limit": "Our DFT code often warns that a k-mesh, which is shifted off Γ, lacks the crystal's symmetry. For 107 bulk crystals with that warning, the HSE06 gaps were within 0.1 eV of VASP's. Its effect on the slabs is untested.", "warnings": ["Nothing tests how far the two crystals would react in time, or whether this interface could be grown. Other faces, endings or oxygen contents can give very different values."], "caution": "Some of these results are doubtful; see the notes after them.", "substrate": {"formula": "LaN", "space_group": "Fm-3m", "lattice_lengths_A": [5.29, 5.29, 5.29], "face": "(100)", "cells_in_the_ending": 1, "outer_planes_before_relaxing": "LaN, LaN at 2.6 Å", "on_the_relaxed_bare_face": "each element's outermost atom lies at a depth of 0.0 Å for La and 0.2 Å for N", "hse06_gap_eV": 0.64, "r2scan_rvv10_gap_without_spin_orbit_coupling_eV": 0.13, "spin_orbit_coupling_included": true, "bare_ionisation_energy_eV": 3.43, "bare_electron_affinity_eV": 2.79}, "film": {"formula": "ZnSe", "space_group": "F-43m", "lattice_lengths_A": [5.645, 5.645, 5.645], "face": "(100)", "cells_in_the_ending": 2, "outer_planes_before_relaxing": "Zn, Se₂ at 1.4 Å, Zn₂ at 2.8 Å", "on_the_relaxed_bare_face": "each element's outermost atom lies at a depth of 0.0 Å for Zn and 0.1 Å for Se", "note": "The lattice lengths are the unstrained crystal's, and the bare levels the strained film's.", "hse06_gap_eV": 2.34, "r2scan_rvv10_gap_without_spin_orbit_coupling_eV": 1.87, "spin_orbit_coupling_included": true, "bare_ionisation_energy_eV": 5.97, "bare_electron_affinity_eV": 3.63}, "fit": "4 cells of ZnSe(100) on 5 of LaN(100), with [01-1] along [01-3], in 70.0 Å² and 146 atoms; the film is strained by +4.8% and +4.8% in the plane and −5.6% along its normal", "values": {"valence_offset_eV": -0.43, "conduction_offset_eV": 1.27, "work_of_separation_J_per_m2": 1.06, "shortest_distance_across_A": 1.95, "interface_dipole_eV": 2.11, "alignment": "straddling (type I), with the lower conduction edge in LaN and the higher valence edge in LaN"}, "standard_errors": {}, "definitions": {"valence_offset_eV": "The film's valence edge less the substrate's.", "conduction_offset_eV": "The film's conduction edge less the substrate's.", "work_of_separation_J_per_m2": "The energy to part the interface into two relaxed slabs, with the film still strained.", "shortest_distance_across_A": "The shortest distance between an atom of the substrate and one of the film.", "interface_dipole_eV": "How far joining raises the film's levels against the substrate's, from where a common vacuum level puts them."}, "search": ["the learned potential PET-MAD, with D3's dispersion, relaxed 32 placings of 2 pairs of endings, and has a work of separation of 1.13 J/m² for this one", "LaN ends, before relaxing and in one cell of its face, in LaN, LaN at 2.6 Å", "ZnSe(100) is made neutral by a partly filled outer plane, and ends, before relaxing and in 2 cells of its face, in Zn, Se₂ at 1.4 Å, Zn₂ at 2.8 Å"], "other_endings": ["in the same DFT with ZnSe ending in Se, Zn₂ at 1.4 Å, Se₂ at 2.8 Å, which ranks 0.79 J/m² behind: valence offset −1.39 eV, conduction offset +0.31 eV, dipole +2.33 eV and work of separation 0.55 J/m², with a bare ionisation energy of 7.15 eV for ZnSe and Se–N nearest across (its joined cell's furthest atom, of Se, moved 2.08 Å; less sure, for a rearranged joined cell and the start of a reaction or of mixing)"], "bonding": "shortest distance across 1.95 Å (Zn–N, the film's atom first); contacts within 1.17 times their covalent radii and 0.7 Å of both atoms' shortest: Zn–N 2.9 per nm² at 1.95 Å, Se–La 8.6 per nm² at 3.11–3.55 Å", "structure": {"cell_A": [[3.741, 7.481, 0.0], [-7.481, 3.741, 0.0], [0.0, 0.0, 53.76]], "symbols": "La N La N La N La N La N La N La N La N La N La N La N La N La N La N La N La N La N La N La N La N La N La N La N La N La N La N La N La N La N La N La N La N La N La N La N La N La N La N La N La N La N La N La N La N La N Zn Se Se Zn Zn Se Se Zn Zn Se Se Zn Zn Se Se Zn Zn Se Se Zn Zn Se Se Zn Zn Se Se Zn Zn Se Se Zn Zn Se Se Zn Zn Se Se Zn Zn Se Se Zn Zn Se Se Zn Zn Se Se Zn Zn Se Se Zn", "substrate_atoms": 90, "positions_from_the_learned_potential_A": [[-3.74, 3.74, 6.93], [-1.88, 5.6, 7.02], [-1.87, 5.61, 9.46], [-3.74, 3.74, 9.38], [-3.74, 3.74, 12.05], [-1.87, 5.61, 12.05], [-1.87, 5.61, 14.7], [-3.74, 3.74, 14.7], [-3.74, 3.74, 17.34], [-1.87, 5.61, 17.34], [-1.87, 5.61, 19.99], [-3.74, 3.74, 19.99], [-3.74, 3.74, 22.63], [-1.87, 5.61, 22.63], [-1.85, 5.6, 25.26], [-3.72, 3.77, 25.27], [-3.81, 3.63, 27.75], [-1.9, 5.7, 27.85], [-3.74, 7.48, 6.93], [-1.88, 9.34, 7.02], [-1.87, 9.35, 9.46], [-3.74, 7.48, 9.38], [-3.74, 7.48, 12.05], [-1.87, 9.35, 12.05], [-1.87, 9.35, 14.7], [-3.74, 7.48, 14.7], [-3.74, 7.48, 17.34], [-1.87, 9.35, 17.34], [-1.87, 9.35, 19.99], [-3.74, 7.48, 19.99], [-3.74, 7.48, 22.63], [-1.87, 9.35, 22.63], [-1.91, 9.33, 25.18], [-3.74, 7.48, 25.33], [-3.74, 7.47, 27.87], [-1.71, 9.38, 27.54], [-7.48, 3.74, 6.93], [-5.62, 5.6, 7.02], [-5.61, 5.61, 9.46], [-0.0, 0.0, 9.38], [-7.48, 3.74, 12.05], [-5.61, 5.61, 12.05], [-5.61, 5.61, 14.7], [0.0, 0.0, 14.7], [0.0, 0.0, 17.34], [-5.61, 5.61, 17.34], [-5.61, 5.61, 19.99], [-7.48, 3.74, 19.99], [0.0, 0.0, 22.63], [-5.61, 5.61, 22.63], [-5.57, 5.63, 25.18], [3.72, 7.45, 25.27], [-7.4, 3.84, 27.75], [-5.79, 5.59, 27.54], [0.0, 3.74, 6.93], [1.86, 5.6, 7.02], [1.87, 5.61, 9.46], [-0.0, 3.74, 9.38], [0.0, 3.74, 12.05], [1.87, 5.61, 12.05], [1.87, 5.61, 14.7], [-0.0, 3.74, 14.7], [-0.0, 3.74, 17.34], [1.87, 5.61, 17.34], [1.87, 5.61, 19.99], [0.0, 3.74, 19.99], [-0.0, 3.74, 22.63], [1.87, 5.61, 22.63], [1.85, 5.61, 25.26], [-0.01, 3.8, 25.25], [0.02, 3.63, 27.82], [1.9, 5.52, 27.84], [0.0, 7.48, 6.93], [-1.88, 1.86, 7.02], [-1.87, 1.87, 9.46], [-0.0, 7.48, 9.38], [0.0, 7.48, 12.05], [-1.87, 1.87, 12.05], [-1.87, 1.87, 14.7], [-0.0, 7.48, 14.7], [-0.0, 7.48, 17.34], [-1.87, 1.87, 17.34], [-1.87, 1.87, 19.99], [0.0, 7.48, 19.99], [-0.0, 7.48, 22.63], [-1.87, 1.87, 22.63], [-1.87, 1.86, 25.2], [0.01, 7.43, 25.25], [-0.01, 7.6, 27.82], [-1.89, 1.86, 27.59], [-5.61, 3.71, 46.83], [-4.6, 5.73, 46.77], [-1.01, 3.57, 46.76], [-0.93, 8.39, 45.38], [-2.8, 4.65, 45.38], [-3.74, 2.78, 44.03], [-1.86, 6.52, 44.03], [-5.6, 3.72, 42.7], [-1.86, 1.85, 42.7], [-4.67, 5.59, 41.36], [-0.93, 3.72, 41.36], [-0.93, 8.39, 40.03], [-2.8, 4.65, 40.03], [-3.73, 2.78, 38.7], [-1.86, 6.52, 38.7], [0.01, 5.59, 37.37], [-3.73, 7.46, 37.37], [-4.67, 5.59, 36.03], [-0.93, 3.72, 36.03], [-0.92, 8.42, 34.72], [-2.82, 4.63, 34.71], [-3.78, 2.79, 33.31], [-1.89, 6.55, 33.44], [0.01, 5.59, 32.23], [-3.74, 7.46, 32.07], [-4.44, 5.6, 30.58], [-0.73, 3.7, 30.81], [-2.13, 5.32, 29.75], [0.0, 5.58, 46.83], [1.01, 7.6, 46.77], [-2.88, 9.18, 46.76], [0.94, 2.78, 45.38], [2.81, 6.52, 45.38], [1.87, 4.65, 44.03], [0.01, 0.91, 44.03], [0.01, 5.59, 42.7], [-3.73, 7.46, 42.7], [0.94, 7.46, 41.36], [-2.8, 9.33, 41.36], [0.94, 2.78, 40.03], [2.81, 6.52, 40.03], [1.88, 4.65, 38.7], [0.01, 0.91, 38.7], [-5.6, 3.72, 37.37], [-1.86, 1.85, 37.37], [0.94, 7.46, 36.03], [-2.8, 9.33, 36.03], [0.93, 2.76, 34.72], [2.84, 6.54, 34.71], [1.9, 4.63, 33.45], [0.04, 0.91, 33.31], [-5.61, 3.72, 31.89], [-1.86, 1.86, 32.05], [0.73, 7.5, 30.82], [-3.05, 9.33, 30.59], [2.13, 5.89, 29.74]], "relaxed_positions_A": [[-3.74, 3.74, 6.93], [-1.88, 5.6, 7.02], [-1.87, 5.61, 9.46], [-3.74, 3.74, 9.38], [-3.74, 3.74, 12.05], [-1.87, 5.61, 12.05], [-1.87, 5.61, 14.7], [-3.74, 3.74, 14.7], [-3.74, 3.74, 17.34], [-1.87, 5.61, 17.34], [-1.87, 5.61, 19.99], [-3.74, 3.74, 19.99], [-3.74, 3.74, 22.63], [-1.87, 5.61, 22.63], [-1.84, 5.59, 25.34], [-3.71, 3.78, 25.37], [-3.82, 3.61, 27.85], [-1.88, 5.71, 27.96], [-3.74, 7.48, 6.93], [-1.88, 9.34, 7.02], [-1.87, 9.35, 9.46], [-3.74, 7.48, 9.38], [-3.74, 7.48, 12.05], [-1.87, 9.35, 12.05], [-1.87, 9.35, 14.7], [-3.74, 7.48, 14.7], [-3.74, 7.48, 17.34], [-1.87, 9.35, 17.34], [-1.87, 9.35, 19.99], [-3.74, 7.48, 19.99], [-3.74, 7.48, 22.63], [-1.87, 9.35, 22.63], [-1.91, 9.32, 25.25], [-3.74, 7.48, 25.45], [-3.74, 7.48, 27.96], [-1.69, 9.37, 27.58], [-7.48, 3.74, 6.93], [-5.62, 5.6, 7.02], [-5.61, 5.61, 9.46], [-0.0, 0.0, 9.38], [-7.48, 3.74, 12.05], [-5.61, 5.61, 12.05], [-5.61, 5.61, 14.7], [0.0, 0.0, 14.7], [0.0, 0.0, 17.34], [-5.61, 5.61, 17.34], [-5.61, 5.61, 19.99], [-7.48, 3.74, 19.99], [0.0, 0.0, 22.63], [-5.61, 5.61, 22.63], [-5.56, 5.63, 25.25], [3.72, 7.44, 25.37], [-7.39, 3.86, 27.85], [-5.8, 5.6, 27.58], [0.0, 3.74, 6.93], [1.86, 5.6, 7.02], [1.87, 5.61, 9.46], [-0.0, 3.74, 9.38], [0.0, 3.74, 12.05], [1.87, 5.61, 12.05], [1.87, 5.61, 14.7], [0.0, 3.74, 14.7], [0.0, 3.74, 17.34], [1.87, 5.61, 17.34], [1.87, 5.61, 19.99], [0.0, 3.74, 19.99], [0.0, 3.74, 22.63], [1.87, 5.61, 22.63], [1.85, 5.62, 25.35], [-0.02, 3.82, 25.32], [0.01, 3.63, 27.93], [1.88, 5.52, 27.96], [0.0, 7.48, 6.93], [-1.88, 1.86, 7.02], [-1.87, 1.87, 9.46], [-0.0, 7.48, 9.38], [0.0, 7.48, 12.05], [-1.87, 1.87, 12.05], [-1.87, 1.87, 14.7], [0.0, 7.48, 14.7], [0.0, 7.48, 17.34], [-1.87, 1.87, 17.34], [-1.87, 1.87, 19.99], [0.0, 7.48, 19.99], [0.0, 7.48, 22.63], [-1.87, 1.87, 22.63], [-1.87, 1.87, 25.26], [0.02, 7.41, 25.32], [-0.01, 7.59, 27.93], [-1.88, 1.87, 27.63], [-5.62, 3.72, 46.94], [-4.61, 5.74, 46.87], [-1.01, 3.58, 46.87], [-0.94, 8.4, 45.49], [-2.81, 4.66, 45.49], [-3.75, 2.79, 44.14], [-1.87, 6.53, 44.14], [-5.61, 3.73, 42.8], [-1.87, 1.86, 42.8], [-4.68, 5.6, 41.47], [-0.94, 3.73, 41.47], [-0.94, 8.4, 40.14], [-2.81, 4.66, 40.14], [-3.74, 2.79, 38.81], [-1.87, 6.53, 38.81], [-0.0, 5.6, 37.47], [-3.74, 7.47, 37.47], [-4.68, 5.6, 36.14], [-0.94, 3.73, 36.14], [-0.93, 8.43, 34.82], [-2.83, 4.64, 34.81], [-3.78, 2.8, 33.43], [-1.9, 6.56, 33.56], [0.0, 5.6, 32.35], [-3.74, 7.47, 32.18], [-4.46, 5.61, 30.7], [-0.75, 3.7, 30.95], [-2.14, 5.33, 29.85], [-0.0, 5.59, 46.94], [1.0, 7.61, 46.87], [-2.88, 9.19, 46.87], [0.93, 2.79, 45.49], [2.8, 6.53, 45.49], [1.86, 4.66, 44.14], [0.01, 0.92, 44.14], [-0.0, 5.6, 42.8], [-3.74, 7.47, 42.8], [0.94, 7.47, 41.47], [-2.81, 9.34, 41.47], [0.94, 2.79, 40.14], [2.81, 6.53, 40.14], [1.87, 4.66, 38.81], [-0.0, 0.92, 38.81], [-5.61, 3.73, 37.47], [-1.87, 1.86, 37.47], [0.94, 7.47, 36.14], [-2.81, 9.34, 36.14], [0.93, 2.76, 34.82], [2.83, 6.55, 34.81], [1.9, 4.64, 33.56], [0.04, 0.91, 33.43], [-5.61, 3.73, 32.0], [-1.87, 1.86, 32.18], [0.75, 7.5, 30.95], [-3.03, 9.32, 30.7], [2.14, 5.89, 29.85]], "largest_force_eV_per_A": 0.032}, "notes_on_the_results": {"warnings": ["ZnSe's bare levels, and so the dipole, are those of its partly filled plane, and may be far from a real surface's. So may the line-up, where the crystals hardly bond."]}, "run_times": ["structure search with the learned potential PET-MAD and D3 (146 atoms): 180 s on 16 vCPUs (AMD EPYC).", "r²SCAN+rVV10 potentials and edges of a bulk crystal in our DFT code, 2 runs (2 atoms): 3 to 5 s each on 16 vCPUs (AMD EPYC, Intel Xeon).", "HSE06 band edges of a bulk crystal in our DFT code, 2 runs (2 atoms): 4 to 6 s each on 16 vCPUs (AMD EPYC).", "r²SCAN+rVV10 relaxation of a slab in our DFT code, 5 runs (56 to 146 atoms): 32 to 3,253 s each on 16 vCPUs (Intel Xeon).", "r²SCAN+rVV10 single point of a slab in our DFT code, 5 runs (56 to 146 atoms): 80 to 808 s each on 16 vCPUs (Intel Xeon)."]}